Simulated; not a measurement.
{"series": "Adsorption of water and the alcohols, ROH, on bare monoclinic HfO₂(-111), beyond DFT", "what_changes": "the group R", "about": "These values are gathered from the members' own records, and the series may have further members that aren't given here. A pair of members is compared in the methods that have both. The methods disagree on it if two put it in opposite orders, each by more than any stated margin, and it's otherwise too close to tell if one is within that margin. Signs are counted likewise. A percentage is null where the mean size is within the margin. Agreement between methods doesn't show that they're right.", "quantities": [{"quantity": "adsorption energy, in eV", "methods_and_checks": ["Plane-wave PAW DFT, with one adsorbate in a periodic slab's cell. A learned potential proposed the poses, r²SCAN+rVV10 relaxed the best, and the other functionals took its lowest structure, which they relaxed again on metals and left as it was elsewhere, so another form may be lower in them. Each value is for the lowest structure found in which the adsorbate stays whole, counted from the clean slab and the free adsorbate, and is negative for binding. A member that reacted in every start, or in effect in its lowest structure, is missing. Reactions weren't searched for and no barrier was calculated, so a member with no remark on a lower product may be only metastable too. Members can also differ in their cell, as each one's coverage shows, and unlike surfaces in their slab's thickness and in how fully they're ended. The methods beyond DFT are single points on r²SCAN+rVV10's structures. The RPA takes the whole slab and PBEsol's orbitals, and rSE adds renormalised single excitations. A CCSD(T)-corrected value is RPA+rSE's on the slab, or failing that r²SCAN+rVV10's, plus CCSD(T)'s difference from it on a capped cluster."], "members": [{"member": "H2O", "note": "0.8 per nm²; O bonded to the surface's Hf at 2.22 Å, hydrogen-bonded; the search also met a lower product of a reaction, at -1.67 eV in r²SCAN+rVV10; in RPA+rSE its class is unchecked against measurements", "RPA+rSE": -1.38, "RPA": -1.23, "r²SCAN+rVV10": -1.45, "rev-vdW-DF2": -1.27, "RPBE-D3": -1.08, "HSE06-D3": -1.35, "ωB97M-V": -1.4}, {"member": "MeOH", "note": "0.8 per nm²; O bonded to the surface's Hf at 2.22 Å, hydrogen-bonded; in RPA+rSE its class is unchecked against measurements", "RPA+rSE": -1.51, "RPA": -1.34, "r²SCAN+rVV10": -1.54, "rev-vdW-DF2": -1.36, "RPBE-D3": -1.17, "HSE06-D3": -1.47, "ωB97M-V": -1.52}, {"member": "EtOH", "note": "0.8 per nm²; O bonded to the surface's Hf at 2.21 Å, hydrogen-bonded; in RPA+rSE its class is unchecked against measurements", "RPA+rSE": -1.58, "RPA": -1.39, "r²SCAN+rVV10": -1.62, "rev-vdW-DF2": -1.42, "RPBE-D3": -1.26, "HSE06-D3": -1.58, "ωB97M-V": -1.61}], "agreement": {"margin": 0.05, "all methods": {"on_each_member's_sign": {"agree": 3, "disagree": 0}, "on_each_pair's_order": {"agree": 2, "disagree": 0, "too_close_to_tell": 1}}, "RPA against RPA+rSE": {"on_each_member's_sign": {"agree": 3, "disagree": 0}, "on_each_pair's_order": {"agree": 2, "disagree": 0, "too_close_to_tell": 1}, "mean_difference": 0.17, "mean_absolute_difference_as_percent_of_the_mean_size": 11.4, "mean_absolute_difference_in_changes_between_members_as_percent_of_their_mean_size": 20.0}, "r²SCAN+rVV10 against RPA+rSE": {"on_each_member's_sign": {"agree": 3, "disagree": 0}, "on_each_pair's_order": {"agree": 3, "disagree": 0}, "mean_difference": -0.0467, "mean_absolute_difference_as_percent_of_the_mean_size": 3.1, "mean_absolute_difference_in_changes_between_members_as_percent_of_their_mean_size": 20.0}, "rev-vdW-DF2 against RPA+rSE": {"on_each_member's_sign": {"agree": 3, "disagree": 0}, "on_each_pair's_order": {"agree": 3, "disagree": 0}, "mean_difference": 0.14, "mean_absolute_difference_as_percent_of_the_mean_size": 9.4, "mean_absolute_difference_in_changes_between_members_as_percent_of_their_mean_size": 25.0}, "RPBE-D3 against RPA+rSE": {"on_each_member's_sign": {"agree": 3, "disagree": 0}, "on_each_pair's_order": {"agree": 3, "disagree": 0}, "mean_difference": 0.32, "mean_absolute_difference_as_percent_of_the_mean_size": 21.5, "mean_absolute_difference_in_changes_between_members_as_percent_of_their_mean_size": 20.0}, "HSE06-D3 against RPA+rSE": {"on_each_member's_sign": {"agree": 3, "disagree": 0}, "on_each_pair's_order": {"agree": 3, "disagree": 0}, "mean_difference": 0.0233, "mean_absolute_difference_as_percent_of_the_mean_size": 1.6, "mean_absolute_difference_in_changes_between_members_as_percent_of_their_mean_size": 20.0}, "ωB97M-V against RPA+rSE": {"on_each_member's_sign": {"agree": 3, "disagree": 0}, "on_each_pair's_order": {"agree": 3, "disagree": 0}, "mean_difference": -0.02, "mean_absolute_difference_as_percent_of_the_mean_size": 1.3, "mean_absolute_difference_in_changes_between_members_as_percent_of_their_mean_size": 10.0}}}]}